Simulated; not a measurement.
{"series": "Reactions with NH3 in the gas: protolysis, by its H–NH2, at a precursor's CH3", "what_changes": "the precursor, which may be a fragment of one or the product of its earlier exchanges, and may never have been made", "about": "These values are gathered from the members' own records, and the series may have further members that aren't given here. A pair of members is compared in the methods that have both. The methods disagree on it if two put it in opposite orders, each by more than any stated margin, and it's otherwise too close to tell if one is within that margin. Signs are counted likewise. A percentage is null where the mean size is within the margin. Agreement between methods doesn't show that they're right.", "quantities": [{"quantity": "the reaction's enthalpy at 298 K, in kJ/mol", "methods_and_checks": ["Single points in def2-TZVPD in PySCF, on ωB97X-D3(BJ) structures (or in a few cases ωB97X-V's) that the learned potential OrbMol-v2 proposed, with harmonic thermal terms. Each is one reaction of free molecules in the gas, which was listed by rule, and the pair may react faster in another way. Against measurements on small molecules, ωB97M-V missed three of our five marks. Its reaction enthalpies are off by 7 kJ/mol on average (8%) in 27 cases with no transition metal, which passed, and by 20 (24%) in 14 with one, which missed. Its 16 rates of abstraction are off threefold on average, which passed. Its 12 other rates are off twentyfold, and their changes between like cases by 106%, which missed. The worst are its only two of transition metals: Ti(NMe2)4 with NH3 is ten million times too slow, for no known reason, and Fe(CO)4 with H2, which changes spin, 20,000 times too fast. Its 20 activation energies are off by 7 kJ/mol (42%), which missed. In that order CCSD(T), which lacks that Ti case, is off by 6%, 16%, elevenfold, eightfold and 21%. Four more cases have no calculated rate. Nearly all the rates are of silanes and germanes, and none is of Mo, W, Ru, Rh or Ir, nor of an exchange between centres, a silylation, an addition to an oxo or a transfer of O."], "members": [{"member": "Al(CH3)(NH2)2 + NH3 → Al(NH2)3 + CH4", "ωB97M-V": -81.7, "PW6B95-D3(BJ)": -82.7, "PBE0-D3(BJ)": -78.0, "r²SCAN-D4": -84.0}, {"member": "Al(CH3)(NH2)Cl + NH3 → Al(NH2)2Cl + CH4", "ωB97M-V": -83.5, "PW6B95-D3(BJ)": -84.5, "PBE0-D3(BJ)": -79.7, "r²SCAN-D4": -86.3}, {"member": "Al(CH3)2(NH2) + NH3 → Al(CH3)(NH2)2 + CH4", "ωB97M-V": -89.9, "PW6B95-D3(BJ)": -91.0, "PBE0-D3(BJ)": -86.1, "r²SCAN-D4": -92.3}, {"member": "Al(CH3CH(CH3)O)(CH3)(NH2) + NH3 → Al(CH3CH(CH3)O)(NH2)2 + CH4", "ωB97M-V": -82.4, "PW6B95-D3(BJ)": -83.7, "PBE0-D3(BJ)": -79.0, "r²SCAN-D4": -85.3}, {"member": "AlH(CH3)(NH2) + NH3 → AlH(NH2)2 + CH4", "ωB97M-V": -90.3, "PW6B95-D3(BJ)": -91.4, "PBE0-D3(BJ)": -86.4, "r²SCAN-D4": -92.8}, {"member": "B(CH3)(NH2)2 + NH3 → B(NH2)3 + CH4", "ωB97M-V": -72.8, "PW6B95-D3(BJ)": -75.1, "PBE0-D3(BJ)": -70.7, "r²SCAN-D4": -73.7}, {"member": "B(CH3)2(NH2) + NH3 → B(CH3)(NH2)2 + CH4", "ωB97M-V": -89.8, "PW6B95-D3(BJ)": -92.8, "PBE0-D3(BJ)": -88.1, "r²SCAN-D4": -91.1}, {"member": "Ga(CH3)(NH2)2 + NH3 → Ga(NH2)3 + CH4", "ωB97M-V": -38.3, "PW6B95-D3(BJ)": -39.7, "PBE0-D3(BJ)": -36.4, "r²SCAN-D4": -40.2}, {"member": "Ga(CH3)2(NH2) + NH3 → Ga(CH3)(NH2)2 + CH4", "ωB97M-V": -50.3, "PW6B95-D3(BJ)": -51.7, "PBE0-D3(BJ)": -47.8, "r²SCAN-D4": -52.2}, {"member": "In(CH3)(NH2)2 + NH3 → In(NH2)3 + CH4", "ωB97M-V": -21.0, "PW6B95-D3(BJ)": -22.4, "PBE0-D3(BJ)": -19.3, "r²SCAN-D4": -23.8}, {"member": "In(CH3)2(NH2) + NH3 → In(CH3)(NH2)2 + CH4", "ωB97M-V": -31.6, "PW6B95-D3(BJ)": -32.4, "PBE0-D3(BJ)": -28.9, "r²SCAN-D4": -33.4}, {"member": "Pt(CH3)(NH2)(CO)2 + NH3 → Pt(NH2)2(CO)2 + CH4", "ωB97M-V": 6.7, "PW6B95-D3(BJ)": 2.2, "PBE0-D3(BJ)": 4.0, "r²SCAN-D4": -5.1}, {"member": "Pt(CH3)(NH2)(cod) + NH3 → Pt(NH2)2(cod) + CH4 (cod is 1,5-cyclooctadiene, C8H12)", "ωB97M-V": 1.0, "PW6B95-D3(BJ)": -2.7, "PBE0-D3(BJ)": -1.5, "r²SCAN-D4": -8.8}, {"member": "Pt(CH3)(NH2)2Cp + NH3 → Pt(NH2)3Cp + CH4 (Cp is cyclopentadienyl, C5H5)", "note": "Its own record has doubts.", "ωB97M-V": 33.4, "PW6B95-D3(BJ)": 29.4, "PBE0-D3(BJ)": 32.3, "r²SCAN-D4": 25.9}, {"member": "Pt(CH3)2(NH2)Cp + NH3 → Pt(CH3)(NH2)2Cp + CH4 (Cp is cyclopentadienyl, C5H5)", "ωB97M-V": 31.5, "PW6B95-D3(BJ)": 26.9, "PBE0-D3(BJ)": 29.9, "r²SCAN-D4": 21.9}, {"member": "Pt(MeCp)(CH3)(NH2)2 + NH3 → Pt(MeCp)(NH2)3 + CH4 (MeCp is methylcyclopentadienyl, C6H7)", "note": "Its own record has doubts.", "ωB97M-V": 31.9, "PW6B95-D3(BJ)": 28.0, "PBE0-D3(BJ)": 31.0, "r²SCAN-D4": 24.4}, {"member": "Pt(MeCp)(CH3)2(NH2) + NH3 → Pt(MeCp)(CH3)(NH2)2 + CH4 (MeCp is methylcyclopentadienyl, C6H7)", "ωB97M-V": 31.0, "PW6B95-D3(BJ)": 26.4, "PBE0-D3(BJ)": 29.5, "r²SCAN-D4": 21.7}, {"member": "Si(CH3)(N(CH3)2)(NH2)2 + NH3 → Si(N(CH3)2)(NH2)3 + CH4", "ωB97M-V": -70.2, "PW6B95-D3(BJ)": -71.8, "PBE0-D3(BJ)": -66.7, "r²SCAN-D4": -71.7}, {"member": "Si(CH3)(NH2)3 + NH3 → Si(NH2)4 + CH4", "ωB97M-V": -72.8, "PW6B95-D3(BJ)": -74.1, "PBE0-D3(BJ)": -68.9, "r²SCAN-D4": -74.4}, {"member": "Si(CH3)2(N(CH3)2)(NH2) + NH3 → Si(CH3)(N(CH3)2)(NH2)2 + CH4", "ωB97M-V": -69.3, "PW6B95-D3(BJ)": -70.5, "PBE0-D3(BJ)": -65.1, "r²SCAN-D4": -70.4}, {"member": "Si(CH3)2(NH2)2 + NH3 → Si(CH3)(NH2)3 + CH4", "ωB97M-V": -69.6, "PW6B95-D3(BJ)": -70.9, "PBE0-D3(BJ)": -65.7, "r²SCAN-D4": -70.7}, {"member": "Si(CH3)3(NH2) + NH3 → Si(CH3)2(NH2)2 + CH4", "ωB97M-V": -67.2, "PW6B95-D3(BJ)": -68.4, "PBE0-D3(BJ)": -63.0, "r²SCAN-D4": -68.3}, {"member": "SiCl(CH3)(NH2)2 + NH3 → SiCl(NH2)3 + CH4", "ωB97M-V": -65.5, "PW6B95-D3(BJ)": -66.7, "PBE0-D3(BJ)": -61.4, "r²SCAN-D4": -66.6}, {"member": "SiCl(CH3)2(NH2) + NH3 → SiCl(CH3)(NH2)2 + CH4", "ωB97M-V": -64.9, "PW6B95-D3(BJ)": -66.1, "PBE0-D3(BJ)": -60.6, "r²SCAN-D4": -65.9}, {"member": "SiH(CH3)(NH2)2 + NH3 → SiH(NH2)3 + CH4", "ωB97M-V": -70.0, "PW6B95-D3(BJ)": -71.3, "PBE0-D3(BJ)": -65.9, "r²SCAN-D4": -70.9}, {"member": "SiH(CH3)2(NH2) + NH3 → SiH(CH3)(NH2)2 + CH4", "ωB97M-V": -66.1, "PW6B95-D3(BJ)": -67.4, "PBE0-D3(BJ)": -61.8, "r²SCAN-D4": -66.8}, {"member": "Sn(CH3)(NH2)3 + NH3 → Sn(NH2)4 + CH4", "ωB97M-V": -23.7, "PW6B95-D3(BJ)": -24.4, "PBE0-D3(BJ)": -21.1, "r²SCAN-D4": -26.5}, {"member": "Sn(CH3)2(NH2)2 + NH3 → Sn(CH3)(NH2)3 + CH4", "ωB97M-V": -24.0, "PW6B95-D3(BJ)": -25.0, "PBE0-D3(BJ)": -21.4, "r²SCAN-D4": -27.0}, {"member": "Sn(CH3)3(NH2) + NH3 → Sn(CH3)2(NH2)2 + CH4", "ωB97M-V": -25.2, "PW6B95-D3(BJ)": -26.4, "PBE0-D3(BJ)": -22.6, "r²SCAN-D4": -28.1}, {"member": "Ta(CH3)(NH2)2Cl2 + NH3 → Ta(NH2)3Cl2 + CH4", "ωB97M-V": -103.6, "PW6B95-D3(BJ)": -107.8, "PBE0-D3(BJ)": -104.4, "r²SCAN-D4": -109.4}, {"member": "Ta(CH3)2(NH2)Cl2 + NH3 → Ta(CH3)(NH2)2Cl2 + CH4", "ωB97M-V": -106.5, "PW6B95-D3(BJ)": -107.2, "PBE0-D3(BJ)": -102.1, "r²SCAN-D4": -107.9}, {"member": "Ti(CH3)(NH2)Cp2 + NH3 → Ti(NH2)2Cp2 + CH4 (Cp is cyclopentadienyl, C5H5)", "ωB97M-V": -54.0, "PW6B95-D3(BJ)": -58.4, "PBE0-D3(BJ)": -55.8, "r²SCAN-D4": -64.9}, {"member": "W(CH3)4(NH2)2 + NH3 → W(CH3)3(NH2)3 + CH4", "ωB97M-V": -97.7, "PW6B95-D3(BJ)": -102.6, "PBE0-D3(BJ)": -97.6, "r²SCAN-D4": -105.5}, {"member": "W(CH3)5(NH2) + NH3 → W(CH3)4(NH2)2 + CH4", "ωB97M-V": -98.3, "PW6B95-D3(BJ)": -99.8, "PBE0-D3(BJ)": -95.0, "r²SCAN-D4": -101.8}], "agreement": {"margin": 4.0, "all methods": {"on_each_member's_sign": {"agree": 32, "disagree": 1, "too_close_to_tell": 1}, "on_each_pair's_order": {"agree": 504, "disagree": 0, "too_close_to_tell": 57}}, "PW6B95-D3(BJ) against ωB97M-V": {"on_each_member's_sign": {"agree": 32, "disagree": 0, "too_close_to_tell": 2}, "on_each_pair's_order": {"agree": 511, "disagree": 0, "too_close_to_tell": 50}, "mean_difference": -2.1, "mean_absolute_difference_as_percent_of_the_mean_size": 3.5, "mean_absolute_difference_in_changes_between_members_as_percent_of_their_mean_size": 3.2}, "PBE0-D3(BJ) against ωB97M-V": {"on_each_member's_sign": {"agree": 32, "disagree": 0, "too_close_to_tell": 2}, "on_each_pair's_order": {"agree": 511, "disagree": 0, "too_close_to_tell": 50}, "mean_difference": 2.07, "mean_absolute_difference_as_percent_of_the_mean_size": 4.8, "mean_absolute_difference_in_changes_between_members_as_percent_of_their_mean_size": 5.4}, "r²SCAN-D4 against ωB97M-V": {"on_each_member's_sign": {"agree": 32, "disagree": 1, "too_close_to_tell": 1}, "on_each_pair's_order": {"agree": 505, "disagree": 0, "too_close_to_tell": 56}, "mean_difference": -3.74, "mean_absolute_difference_as_percent_of_the_mean_size": 6.3, "mean_absolute_difference_in_changes_between_members_as_percent_of_their_mean_size": 7.4}}}, {"quantity": "the enthalpy of the fastest path's highest saddle over the free reactants at 298 K, in kJ/mol", "methods_and_checks": ["Single points in def2-TZVPD in PySCF, on ωB97X-D3(BJ) structures (or in a few cases ωB97X-V's) that the learned potential OrbMol-v2 proposed, with harmonic thermal terms. Each is one reaction of free molecules in the gas, which was listed by rule, and the pair may react faster in another way. Against measurements on small molecules, ωB97M-V missed three of our five marks. Its reaction enthalpies are off by 7 kJ/mol on average (8%) in 27 cases with no transition metal, which passed, and by 20 (24%) in 14 with one, which missed. Its 16 rates of abstraction are off threefold on average, which passed. Its 12 other rates are off twentyfold, and their changes between like cases by 106%, which missed. The worst are its only two of transition metals: Ti(NMe2)4 with NH3 is ten million times too slow, for no known reason, and Fe(CO)4 with H2, which changes spin, 20,000 times too fast. Its 20 activation energies are off by 7 kJ/mol (42%), which missed. In that order CCSD(T), which lacks that Ti case, is off by 6%, 16%, elevenfold, eightfold and 21%. Four more cases have no calculated rate. Nearly all the rates are of silanes and germanes, and none is of Mo, W, Ru, Rh or Ir, nor of an exchange between centres, a silylation, an addition to an oxo or a transfer of O."], "members": [{"member": "Al(CH3)(NH2)2 + NH3 → Al(NH2)3 + CH4", "ωB97M-V": 48.8, "PW6B95-D3(BJ)": 47.6, "PBE0-D3(BJ)": 35.5, "r²SCAN-D4": 28.8}, {"member": "Al(CH3)(NH2)Cl + NH3 → Al(NH2)2Cl + CH4", "ωB97M-V": 35.2, "PW6B95-D3(BJ)": 34.2, "PBE0-D3(BJ)": 21.4, "r²SCAN-D4": 14.9}, {"member": "Al(CH3)2(NH2) + NH3 → Al(CH3)(NH2)2 + CH4", "ωB97M-V": 38.3, "PW6B95-D3(BJ)": 37.4, "PBE0-D3(BJ)": 24.9, "r²SCAN-D4": 18.5}, {"member": "Al(CH3CH(CH3)O)(CH3)(NH2) + NH3 → Al(CH3CH(CH3)O)(NH2)2 + CH4", "ωB97M-V": 38.8, "PW6B95-D3(BJ)": 37.5, "PBE0-D3(BJ)": 25.5, "r²SCAN-D4": 18.5}, {"member": "AlH(CH3)(NH2) + NH3 → AlH(NH2)2 + CH4", "ωB97M-V": 39.2, "PW6B95-D3(BJ)": 37.8, "PBE0-D3(BJ)": 25.4, "r²SCAN-D4": 18.9}, {"member": "B(CH3)(NH2)2 + NH3 → B(NH2)3 + CH4", "ωB97M-V": 203.6, "PW6B95-D3(BJ)": 206.6, "PBE0-D3(BJ)": 190.7, "r²SCAN-D4": 189.3}, {"member": "B(CH3)2(NH2) + NH3 → B(CH3)(NH2)2 + CH4", "ωB97M-V": 166.8, "PW6B95-D3(BJ)": 168.1, "PBE0-D3(BJ)": 152.6, "r²SCAN-D4": 152.3}, {"member": "Ga(CH3)(NH2)2 + NH3 → Ga(NH2)3 + CH4", "ωB97M-V": 108.6, "PW6B95-D3(BJ)": 109.4, "PBE0-D3(BJ)": 95.8, "r²SCAN-D4": 89.4}, {"member": "Ga(CH3)2(NH2) + NH3 → Ga(CH3)(NH2)2 + CH4", "ωB97M-V": 92.0, "PW6B95-D3(BJ)": 92.9, "PBE0-D3(BJ)": 79.7, "r²SCAN-D4": 73.4}, {"member": "In(CH3)(NH2)2 + NH3 → In(NH2)3 + CH4", "ωB97M-V": 104.4, "PW6B95-D3(BJ)": 105.2, "PBE0-D3(BJ)": 92.7, "r²SCAN-D4": 84.9}, {"member": "In(CH3)2(NH2) + NH3 → In(CH3)(NH2)2 + CH4", "ωB97M-V": 90.9, "PW6B95-D3(BJ)": 92.2, "PBE0-D3(BJ)": 80.1, "r²SCAN-D4": 72.5}, {"member": "Pt(CH3)(NH2)(CO)2 + NH3 → Pt(NH2)2(CO)2 + CH4", "ωB97M-V": 211.7, "PW6B95-D3(BJ)": 208.3, "PBE0-D3(BJ)": 195.3, "r²SCAN-D4": 185.5}, {"member": "Pt(CH3)(NH2)(cod) + NH3 → Pt(NH2)2(cod) + CH4 (cod is 1,5-cyclooctadiene, C8H12)", "ωB97M-V": 189.5, "PW6B95-D3(BJ)": 188.9, "PBE0-D3(BJ)": 175.8, "r²SCAN-D4": 168.8}, {"member": "Pt(CH3)(NH2)2Cp + NH3 → Pt(NH2)3Cp + CH4 (Cp is cyclopentadienyl, C5H5)", "note": "Its own record has doubts.", "ωB97M-V": 170.7, "PW6B95-D3(BJ)": 176.7, "PBE0-D3(BJ)": 155.9, "r²SCAN-D4": 148.4}, {"member": "Pt(CH3)2(NH2)Cp + NH3 → Pt(CH3)(NH2)2Cp + CH4 (Cp is cyclopentadienyl, C5H5)", "ωB97M-V": 172.7, "PW6B95-D3(BJ)": 175.3, "PBE0-D3(BJ)": 155.0, "r²SCAN-D4": 145.2}, {"member": "Pt(MeCp)(CH3)(NH2)2 + NH3 → Pt(MeCp)(NH2)3 + CH4 (MeCp is methylcyclopentadienyl, C6H7)", "note": "Its own record has doubts.", "ωB97M-V": 199.0, "PW6B95-D3(BJ)": 200.1, "PBE0-D3(BJ)": 179.2, "r²SCAN-D4": 166.4}, {"member": "Pt(MeCp)(CH3)2(NH2) + NH3 → Pt(MeCp)(CH3)(NH2)2 + CH4 (MeCp is methylcyclopentadienyl, C6H7)", "ωB97M-V": 180.9, "PW6B95-D3(BJ)": 180.8, "PBE0-D3(BJ)": 163.4, "r²SCAN-D4": 152.1}, {"member": "Si(CH3)(N(CH3)2)(NH2)2 + NH3 → Si(N(CH3)2)(NH2)3 + CH4", "ωB97M-V": 180.4, "PW6B95-D3(BJ)": 179.7, "PBE0-D3(BJ)": 171.5, "r²SCAN-D4": 167.1}, {"member": "Si(CH3)(NH2)3 + NH3 → Si(NH2)4 + CH4", "ωB97M-V": 174.8, "PW6B95-D3(BJ)": 174.3, "PBE0-D3(BJ)": 165.8, "r²SCAN-D4": 162.8}, {"member": "Si(CH3)2(N(CH3)2)(NH2) + NH3 → Si(CH3)(N(CH3)2)(NH2)2 + CH4", "ωB97M-V": 192.6, "PW6B95-D3(BJ)": 192.7, "PBE0-D3(BJ)": 184.6, "r²SCAN-D4": 180.9}, {"member": "Si(CH3)2(NH2)2 + NH3 → Si(CH3)(NH2)3 + CH4", "ωB97M-V": 172.6, "PW6B95-D3(BJ)": 172.0, "PBE0-D3(BJ)": 163.6, "r²SCAN-D4": 160.2}, {"member": "Si(CH3)3(NH2) + NH3 → Si(CH3)2(NH2)2 + CH4", "ωB97M-V": 190.6, "PW6B95-D3(BJ)": 190.3, "PBE0-D3(BJ)": 181.8, "r²SCAN-D4": 179.1}, {"member": "SiCl(CH3)(NH2)2 + NH3 → SiCl(NH2)3 + CH4", "ωB97M-V": 154.5, "PW6B95-D3(BJ)": 153.5, "PBE0-D3(BJ)": 143.7, "r²SCAN-D4": 140.8}, {"member": "SiCl(CH3)2(NH2) + NH3 → SiCl(CH3)(NH2)2 + CH4", "ωB97M-V": 169.6, "PW6B95-D3(BJ)": 169.0, "PBE0-D3(BJ)": 159.0, "r²SCAN-D4": 156.6}, {"member": "SiH(CH3)(NH2)2 + NH3 → SiH(NH2)3 + CH4", "ωB97M-V": 162.8, "PW6B95-D3(BJ)": 161.7, "PBE0-D3(BJ)": 152.3, "r²SCAN-D4": 149.2}, {"member": "SiH(CH3)2(NH2) + NH3 → SiH(CH3)(NH2)2 + CH4", "ωB97M-V": 181.2, "PW6B95-D3(BJ)": 180.3, "PBE0-D3(BJ)": 170.9, "r²SCAN-D4": 168.5}, {"member": "Sn(CH3)(NH2)3 + NH3 → Sn(NH2)4 + CH4", "ωB97M-V": 150.3, "PW6B95-D3(BJ)": 151.3, "PBE0-D3(BJ)": 139.6, "r²SCAN-D4": 129.8}, {"member": "Sn(CH3)2(NH2)2 + NH3 → Sn(CH3)(NH2)3 + CH4", "ωB97M-V": 154.9, "PW6B95-D3(BJ)": 155.8, "PBE0-D3(BJ)": 144.9, "r²SCAN-D4": 136.2}, {"member": "Sn(CH3)3(NH2) + NH3 → Sn(CH3)2(NH2)2 + CH4", "ωB97M-V": 159.6, "PW6B95-D3(BJ)": 159.7, "PBE0-D3(BJ)": 149.5, "r²SCAN-D4": 141.6}, {"member": "Ta(CH3)(NH2)2Cl2 + NH3 → Ta(NH2)3Cl2 + CH4", "ωB97M-V": 40.2, "PW6B95-D3(BJ)": 38.0, "PBE0-D3(BJ)": 27.9, "r²SCAN-D4": 24.1}, {"member": "Ta(CH3)2(NH2)Cl2 + NH3 → Ta(CH3)(NH2)2Cl2 + CH4", "ωB97M-V": 52.5, "PW6B95-D3(BJ)": 53.4, "PBE0-D3(BJ)": 44.3, "r²SCAN-D4": 40.8}, {"member": "Ti(CH3)(NH2)Cp2 + NH3 → Ti(NH2)2Cp2 + CH4 (Cp is cyclopentadienyl, C5H5)", "ωB97M-V": 155.7, "PW6B95-D3(BJ)": 139.4, "PBE0-D3(BJ)": 138.9, "r²SCAN-D4": 129.0}, {"member": "W(CH3)4(NH2)2 + NH3 → W(CH3)3(NH2)3 + CH4", "ωB97M-V": 61.0, "PW6B95-D3(BJ)": 59.0, "PBE0-D3(BJ)": 54.6, "r²SCAN-D4": 48.4}, {"member": "W(CH3)5(NH2) + NH3 → W(CH3)4(NH2)2 + CH4", "ωB97M-V": 55.0, "PW6B95-D3(BJ)": 54.6, "PBE0-D3(BJ)": 51.0, "r²SCAN-D4": 44.7}], "agreement": {"margin": 4.0, "all methods": {"on_each_member's_sign": {"agree": 34, "disagree": 0}, "on_each_pair's_order": {"agree": 496, "disagree": 10, "too_close_to_tell": 55}}, "PW6B95-D3(BJ) against ωB97M-V": {"on_each_member's_sign": {"agree": 34, "disagree": 0}, "on_each_pair's_order": {"agree": 518, "disagree": 1, "too_close_to_tell": 42}, "mean_difference": -0.462, "mean_absolute_difference_as_percent_of_the_mean_size": 1.3, "mean_absolute_difference_in_changes_between_members_as_percent_of_their_mean_size": 3.9}, "PBE0-D3(BJ) against ωB97M-V": {"on_each_member's_sign": {"agree": 34, "disagree": 0}, "on_each_pair's_order": {"agree": 515, "disagree": 1, "too_close_to_tell": 45}, "mean_difference": -12.0, "mean_absolute_difference_as_percent_of_the_mean_size": 9.0, "mean_absolute_difference_in_changes_between_members_as_percent_of_their_mean_size": 5.7}, "r²SCAN-D4 against ωB97M-V": {"on_each_member's_sign": {"agree": 34, "disagree": 0}, "on_each_pair's_order": {"agree": 505, "disagree": 6, "too_close_to_tell": 50}, "mean_difference": -18.0, "mean_absolute_difference_as_percent_of_the_mean_size": 13.6, "mean_absolute_difference_in_changes_between_members_as_percent_of_their_mean_size": 9.3}}}]}